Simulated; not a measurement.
{"property": "local vibrational modes of a defect", "host": "α-Al₂O₃", "formula": "Al2O3", "defect": "C on a site of Al paired with Y on a site of Al", "symbol": "C_Al–Y_Al", "charge": "+2", "space_group_of_the_host": "R-3c", "series": ["Local modes of C on a site of Al paired with another defect, in α-Al₂O₃", "Local modes of C_Al–Y_Al in α-Al₂O₃, by charge", "Local modes of C_Al–Y_Al(+2) across hosts"], "method": "Every value is calculated by DFT, and not measured, in the plane-wave PAW program VASP 6.6.1, and is in the meta-GGA r²SCAN unless it's under another method's name. The cell has 80 sites, on the lattice of r²SCAN in our DFT code, with one mean-value k-point, a cutoff of 500 eV and the PAW files Al, C_GW_new, O_GW_new and Y_sv. Its charge has a uniform background, and its forces no correction for that. Each run began with a rough one in PBEsol, from neutral atoms, whose mismatch in charge can set off a BRMIX warning there. The form and spin that it starts from were the lowest at this charge in HSE06, in a search of many sites, shapes and spins in our DFT code, on an earlier build, in which this charge is stable for some Fermi levels. That leaves out states whose carrier spreads into the host's bands. Such a search misses a lower form in about 4% of cases. r²SCAN relaxed that start, and moved the light atom (C#1) by ±0.02 Å along three axes. The other force constants began as the perfect supercell's in r²SCAN, with guessed springs for new bonds. Those that a local mode needs were then calculated, by further moves along it, until at least 95% of it lay along calculated moves. That analysis is by our own code. To compare methods, the screened hybrid HSE06 and the GGAs PBEsol and RPBE were each set to relax the defect in that cell, and to move it there along the highest of those modes, up to three (only the highest of a degenerate set), allowing for a small change in their shape. All keep that one lattice. Each method's own would change its values. There is no dispersion term, spin–orbit coupling, temperature or zero-point expansion of the lattice.", "lab_check": "For modes of heavier atoms, r²SCAN passed a check against 45 measured lines in semiconductors, with none in an oxide. It found no mode for one. Its harmonic values of the rest were 2.0% off on average and 9% at worst, and its changes between defects in one host were 8% off, with the right sign in 269 of the 270 that were over 3%. HSE06 was about 2% off, and PBEsol and RPBE 3 to 4% too low. Over both H and heavier atoms, 45 isotope shifts were 4.6% off. Most of the measured lines were read in abstracts, reviews and tables, and no mode in a gap of the host's bands was among them.", "known_error": "In 95 defects in oxides, nitrides and other crystals with wide gaps, a cell of about twice this size changed local modes by 0.5% on average and 2.6% at most, but for one that relaxed otherwise. A 2×2×2 k-mesh changed those of about 120 defects by 0.2% on average and 3% at most. Harder PAW files at 950 eV changed 115 defects' modes by 0.5% on average and 7% at most. Moving every atom changed three defects' by at most 0.2%. A mode near a band's edge can count as local in one cell and not in another, and one can be missed if it's weakly localised, above all in a gap, or if it lies mostly on a displaced neighbour. Under 1,000 cm⁻¹ HSE06's values, which come from its forces, are now and then rough. ", "definitions": "A local mode here lies outside the perfect crystal's phonon bands (over 1% above their top, or in a gap and 2.5% clear of them), and has at least 30% of its kinetic energy on the light atoms and their neighbours. The defect's other atoms may have modes of their own, which are given apart, and only where they were calculated and lie over 2% above the bands. The point group is that of the atoms within about 3 Å of the defect, to 0.05 Å. Modes that it makes degenerate are given as one, at their mean, since the cell's shape and its k-points can split them, and can lower the point group too. Wavenumbers are harmonic unless they're called anharmonic, and are for each element's commonest isotope. Whether a mode shows in infrared absorption or Raman scattering isn't calculated. A light atom's force constants and own wavenumbers are with every other atom held, along its three principal axes, and aren't lines of a spectrum. Its quartiles are those of the wavenumbers among which its kinetic energy along that axis is shared once all atoms move. Inside the host's bands these are rough, since they rest mostly on the perfect crystal's force constants, and are no sharp lines. A small v is a vacancy.", "structure_in_r²SCAN": {"shape": "One C lies 0.89 Å from a 6-fold site of Al, with 3 O at 1.29 to 1.30 Å. One Y lies 0.35 Å from a 6-fold site of Al, with 8 O at 2.05 to 3.07 Å. Those two atoms are 3.11 Å apart.", "point_group": "C1", "atoms_Å": {"C#1": "0.000 0.000 0.000", "O#2": "1.291 -0.004 0.040", "O#3": "-0.633 1.126 -0.023", "O#4": "-0.647 -1.127 0.033", "Y#5": "2.263 -1.339 -1.666", "O#6": "0.325 -1.269 -2.334", "O#7": "-1.552 -0.090 -2.396"}, "largest_force_left_eV/Å": 0.007}, "electrons_in_r²SCAN": {"net_spin_μB": 1, "moments_in_the_atoms'_spheres_μB": {"O#6": 0.37, "O#7": 0.37}, "least_gap_within_one_spin_at_the_k_point_eV": 0.74, "energies_of_other_net_spins_above_it_unrelaxed_eV": {"3 μB": 5.02}}, "top_of_the_host's_phonon_bands_in_r²SCAN": "877 cm⁻¹, from the force constants of a perfect cell of 190 sites. Those lack the long-range field of the longest longitudinal optical waves, which may lie higher, or in a gap. Without that field a gap among the optical bands can also close, and a mode in it then isn't listed.", "local_modes": [{"r²SCAN_wavenumber_cm⁻¹": 1432, "degeneracy": 1, "lies": "63% above the host's phonon bands", "shares_of_its_kinetic_energy": {"C#1": 0.75, "O#3": 0.13, "O#2": 0.1}, "moves_for_a_longest_of_1": {"C#1": "0.81 -0.59 0.02", "O#2": "-0.31 0.04 -0.01", "O#3": "-0.22 0.28 -0.01", "O#4": "-0.05 0.08 -0.01"}, "changes_of_bonds_with_those_moves": {"C#1–O#2": -1.12, "C#1–O#3": 1.26, "C#1–O#4": -0.15}, "direction_of_C#1's_move": "89° from the c axis", "isotopes_in_r²SCAN": [{"change": "¹³C in place of ¹²C at C#1", "wavenumber_cm⁻¹": 1390, "shift_cm⁻¹": -41.9}], "by_method_cm⁻¹": {"r²SCAN": 1432, "HSE06": 1476, "PBEsol": 1422, "RPBE": 1409}, "methods'_range_as_%_of_their_mean": 4.6}, {"r²SCAN_wavenumber_cm⁻¹": 1404, "degeneracy": 1, "lies": "60% above the host's phonon bands", "shares_of_its_kinetic_energy": {"C#1": 0.75, "O#4": 0.12, "O#2": 0.07, "O#3": 0.04}, "moves_for_a_longest_of_1": {"C#1": "0.59 0.81 -0.01", "O#2": "-0.25 -0.08 -0.01", "O#3": "0.02 -0.19 0.01", "O#4": "-0.17 -0.30 0.01"}, "changes_of_bonds_with_those_moves": {"C#1–O#2": -0.84, "C#1–O#3": -0.59, "C#1–O#4": 1.34}, "direction_of_C#1's_move": "89° from the c axis", "isotopes_in_r²SCAN": [{"change": "¹³C in place of ¹²C at C#1", "wavenumber_cm⁻¹": 1363, "shift_cm⁻¹": -40.9}], "by_method_cm⁻¹": {"r²SCAN": 1404, "HSE06": 1448, "PBEsol": 1394, "RPBE": 1379}, "methods'_range_as_%_of_their_mean": 4.9}, {"r²SCAN_wavenumber_cm⁻¹": 1059, "degeneracy": 1, "lies": "21% above the host's phonon bands", "motion": "It's mostly a motion of other atoms, with under a tenth of its kinetic energy on C#1.", "shares_of_its_kinetic_energy": {"O#3": 0.33, "O#4": 0.33, "O#2": 0.33}, "moves_for_a_longest_of_1": {"C#1": "0.05 0.08 -0.03", "O#2": "0.99 -0.03 0.02", "O#3": "-0.55 0.84 0.01", "O#4": "-0.49 -0.87 0.05"}, "changes_of_bonds_with_those_moves": {"C#1–O#2": 0.94, "C#1–O#3": 0.95, "C#1–O#4": 1.09}, "by_method_cm⁻¹": {"r²SCAN": 1059, "HSE06": 1090, "PBEsol": 1044, "RPBE": 1039}, "methods'_range_as_%_of_their_mean": 4.8}], "light_atoms_in_r²SCAN": [{"atom": "C#1", "neighbours_Å": {"O#2": 1.291, "O#3": 1.292, "O#4": 1.3}, "principal_axes": [{"axis": "-0.82 0.57 -0.02", "force_constant_eV/Å²": 69.9, "own_wavenumber_cm⁻¹": 1259, "quartiles_cm⁻¹": [860, 1430, 1430]}, {"axis": "0.57 0.82 -0.01", "force_constant_eV/Å²": 67.2, "own_wavenumber_cm⁻¹": 1234, "quartiles_cm⁻¹": [870, 1400, 1400]}, {"axis": "-0.01 0.02 1.00", "force_constant_eV/Å²": 23.3, "own_wavenumber_cm⁻¹": 726, "quartiles_cm⁻¹": [610, 810, 830]}]}], "bonds_by_method_Å": {"mean from C#1 to O#2, O#3 and O#4": {"r²SCAN": 1.294, "HSE06": 1.288, "PBEsol": 1.299, "RPBE": 1.302}}, "host_crystal": {"primitive_cell_Å": ["-4.7596 0.0000 0.0000", "2.3798 -4.1219 0.0000", "-2.3798 1.3740 4.3321"], "supercell_matrices": {"80 sites": [[-2, -2, 0], [-2, 0, 0], [0, 0, -2]]}}, "run_times": ["r²SCAN relaxation, force constants and local modes, in VASP, in the small cell (80 atoms): 3,503 s on 16 vCPUs (Intel Xeon).", "HSE06 relaxation and displacements, in VASP, in the small cell (80 atoms): 2,975 s on 32 vCPUs (AMD EPYC).", "PBEsol relaxation and displacements, in VASP, in the small cell (80 atoms): 662 s on 16 vCPUs (AMD EPYC).", "RPBE relaxation and displacements, in VASP, in the small cell (80 atoms): 865 s on 16 vCPUs (Intel Xeon).", "r²SCAN single point at another spin, in VASP, in the small cell (80 atoms): 736 s on 16 vCPUs (Intel Xeon)."]}